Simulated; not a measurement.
{"formula": "Ba2SrTcO6", "space_group": "P2_1/c", "property": "orbital make-up of the electronic states", "method": {"name": "r²SCAN, with Löwdin's projections of the states", "program": "our DFT code", "known_error": "In our tests on 61 crystals, our DFT code and VASP agreed within 0.05 eV on a centre and 1 point on a share nine times in ten, but another choice of orbitals often changes a share by 10 to 60% of itself, and typically moves a centre by 0.1 eV, or by 0.3 for an early metal's d and 0.7 for a metal's p."}, "notes": ["Our DFT code projects the states on free atoms' orbitals, made orthogonal by Löwdin's method, and our own script averages over energy, so counts and shares are approximate.", "A shell's centre is the mean energy of the middle 80% of its filled states, over all its element's atoms, and its marks are the means around their 10% and 90% points. Its count includes its share of the bonds, so a formally empty shell has one too.", "What a shell has below the lowest energy that is counted, as in the 2s bands of N, O and F, is left out, so its count can be short.", "Energies are from the Fermi level, and states are counted down to −12 eV, or −17 for Ba 5p. A shell may have gaps between its marks, so its centre is a mean and needn't be a level. Weight in a distant band can pull a mark far out, and the centre too.", "Densities of states are of both spins, and are converged to about 5%, except beside narrow peaks and in dips. Those at the Fermi level are averaged over about 0.1 eV, so beside a steep edge they take in its tail.", "The rest of the states lies in shells that aren't named, such as most elements' outer s, or in no orbital, as between the atoms. Most metals' empty p shells aren't projected on, so their neighbours' counts and shares take in part of that weight.", "The empty d shells of Ba and Sr are projected on for the shares, and not for the counts.", "The d shells of Ba and Sr are wide enough to take in part of the neighbours' states, so their weight at the Fermi level can be too high.", "These states are calculated without spin–orbit coupling, which would split Ba 5p.", "The remaining notes are on the crystal's structure and ground state.", "The crystal's structure is within 0.1 Å of space group C2/m.", "Without a U, r²SCAN can turn an insulating oxide or halide with moments into a metal.", "r²SCAN can give a metal moments that are too large, or that the real one lacks, and can choose the wrong order."], "structure": {"cell": {"a": 6.126, "b": 6.007, "c": 10.377, "beta": 125.14}, "sites": [["Ba", "4e", 0.26, 0.003, 0.7538], ["Sr", "2a", 0, 0, 0], ["Tc", "2d", 0.5, 0, 0.5], ["O", "4e", 0.2145, 0.0008, 0.2821], ["O", "4e", 0.3134, 0.7201, 0.0352], ["O", "4e", 0.3247, 0.232, 0.5385]], "relaxed_in": "r²SCAN", "starting_structure": "a guess, made by putting other elements into another crystal's structure, and relaxing or resizing it with learned potentials"}, "values": {"filled_shells": {"Ba 5p": {"electrons_per_atom": 5.9, "centre_eV": -12.48, "lower_mark_eV": -12.7, "upper_mark_eV": -12.0}, "Tc 4d": {"electrons_per_atom": 4.3, "centre_eV": -5.56, "lower_mark_eV": -6.3, "upper_mark_eV": -1.8}, "O 2p": {"electrons_per_atom": 5.0, "centre_eV": -3.38, "lower_mark_eV": -5.8, "upper_mark_eV": -2.0}}, "states_at_the_fermi_level_per_eV_per_atom": 0.18, "mean_states_per_eV_per_atom_in_ranges_from_the_fermi_level": {"−1.5 to 0 eV": 0.067, "−0.3 to 0 eV": 0.28, "0 to 0.3 eV": 0.38, "0 to 1.5 eV": 0.33}, "shares_at_the_fermi_level_percent": {"Tc 4d": 52, "O 2p": 37, "Ba 5d": 4, "Sr 4d": 3, "the rest": 3}, "states_at_the_fermi_level_per_eV_per_atom_of_its_element": {"Ba 5d": 0.037, "Sr 4d": 0.051, "Tc 4d": 0.94, "O 2p": 0.11}}, "ground_state": {"method": "r²SCAN", "program": "our DFT code", "energy_above_hull_meV_per_atom": 0, "magnetic_order": "ferromagnetic"}, "notes_on_the_results": {"notes": ["Within 1.5 eV of the Fermi level the density of states, per eV and atom and averaged over about 0.1 eV, is highest (0.58) at +0.35 eV. It stays above half of that from +0.08 to +0.53 eV. Unaveraged, it is under 0.002, as in a gap or a very light band, from about −1.73 to −0.58 eV."]}, "run_times": {"this_property": ["Our DFT code, r²SCAN single point with density of states, 2 runs (20 atoms, 180 k-points, 968-point k-mesh for the density of states, spin-polarised): 5.0 to 11 min each on 16 vCPUs.", "Of these, the runs added for the analysis of the shells (methods run: r²SCAN) used 2.8 vCPU-hours.", "Of these, the runs added for the analysis of the Fermi level (methods run: r²SCAN) used 80 vCPU-minutes.", "A calculation may also rest on runs that weren't added for it."]}}